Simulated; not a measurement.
{"property": "binding of a point defect to a dislocation", "host": "Mo", "host_structure": "bcc", "dislocation": "1/2⟨111⟩ edge dislocation", "burgers_vector": "1/2⟨111⟩, 2.71 Å long", "line": "⟨112⟩", "glide_plane": "{110}", "defect": "Ar in place of Mo", "series": ["Substitutes for Mo, and its vacancy, at the 1/2⟨111⟩ edge dislocation in Mo, by defect", "Ar in place of Mo at the dislocations of Mo, by dislocation", "Substitutional Ar at the 1/2⟨111⟩ edge dislocation in bcc elements, by host"], "definition": "The defect's energy in the perfect crystal less that at its best place found at the core, each over the same cell without it, so that a positive value means attraction. The defect is defined by the atoms added and removed, and may take any shape.", "cell": "A periodic cell of 609 atoms, 7.7 Å long along the line, has two straight dislocations of opposite sign. Each lies 24 Å from the nearest other, and the cell was strained to cancel its mean normal stresses across the line, which leaves shear stresses of up to 0.1 GPa. One dislocation takes the defect.", "method": "Plane-wave PAW DFT in our DFT code, at 0 K, with no vibrations or spin–orbit coupling. Every run has a cutoff of 330 eV (the middle of its fade, and below the program's default for many elements) and Gaussian smearing of 0.25 eV. PBEsol relaxed the structures, at its own lattice. The values in r²SCAN and RPBE are single points on those, scaled to each one's own volume. Each supercell's energy follows our DFT code's search for lower electronic states, magnetic ones included. The reference is a perfect supercell of 216 atoms with the same length along the line. Forces are under 0.02 eV/Å, with the atoms over 11 Å across the line from the defect held, on a 1×1×2 k-mesh that is shifted by a quarter step. Half-shifted meshes of 2×2×8 and 3×3×8 in the two cells, run from the same moments with no new search, change PBEsol's binding by +0.05 eV, which is added to each method's value. They also decide between places within 0.08 eV.", "search": "At the core the learned potential PET-MAD made 48 relaxations, from unlike sites and from random leaps. DFT relaxed 5 structures: the lowest of those and some sites picked for their strain or bonding. The perfect crystal was searched likewise, with 2 in DFT.", "known_errors": "This kind of calculation narrowly missed its check against measurements. r²SCAN gave 9 of 13 bindings within a factor of 1.5 (median error 18%), while H in Al, N in Fe, O in Ta and Ag in Al were 36 to 70% too weak. Differences between like cases had 13 of 16 signs right, but a median error of 53%, where 50% was allowed. That covers only the hosts Al, Fe, Ni, Cu, Ag, Ta and W. In a test with embedded-atom potentials, this cell bound a vacancy 6% more strongly in W and 2% more strongly in Fe than a cell over twice as wide. In 5 DFT repeats, a line at least half as long again changed the binding by 0.015 eV (3%) on average. In 11 random cases, a search twice as wide and from another seed changed none by over 0.03 eV (3%). On nine bindings in Al, Cu, Mo and W, eight of them in smaller cells, r²SCAN in VASP differed by 0.012 eV (2%) on average, and by at most 0.035 eV (9%). On 27 in Al, Nb and Ta it differed by 0.029 eV (4%) on average, and most for Fe, whose moments differed too: by 0.12 eV (14%) in Ta, and by 0.23 eV in Nb, where our DFT code found no binding. In 58 tests of r²SCAN, PBEsol and RPBE on small cells, these settings gave forces within 0.5% of those at 600 eV with the default cores.", "binding_energy_eV": {"PBEsol": 2.01, "r²SCAN": 2.44, "RPBE": 2.21}, "agreement": "All find attraction. They span 0.43 eV, or 19% of their mean size.", "by_place": {"about": "PBEsol's binding at each unlike place that it relaxed, on the relaxations' mesh, plus the finer meshes' change of the best place's binding. So the other rows can be 0.1 eV off.", "columns": ["x from the core's middle (Å)", "y", "the clean site's volume (% over the crystal's)", "nearest atoms", "binding (eV)"], "rows": [[0.3, 1.6, 15.5, "6 Mo at 2.61–3.03 Å", 2.01], [-0.6, 1.6, 15.0, "6 Mo at 2.60–3.02 Å", 1.99], [-1.7, 0.1, -2.7, "6 Mo at 2.40–2.80 Å", 1.2], [-0.2, -2.7, -4.9, "13 Mo at 2.56–3.19 Å", 0.08], [-4.7, -13.9, 0.0, "14 Mo at 2.73–3.21 Å", -0.03, "between the dislocations"]]}, "structures_in_PBEsol": {"about": "Of the main states. Atoms are given in Å from the guest, with z along the line, and at the core y normal to {110}. The crystal's nearest neighbours are 2.71 Å apart. A Löwdin charge depends on its basis, and suits only a comparison of the two places.", "clean_core": {"atoms_unlike_the_crystal's_by_common_neighbour_analysis_in_7.67_ang_of_line": {"other": 12}}, "at_the_core": {"ang_from_the_core's_middle": 1.6, "side": "away from the extra half-plane (stretched)", "clean_site's_Voronoi_volume_percent_over_the_crystal's": 15.5, "nearest_atoms": "6 Mo at 2.61–3.03 Å", "ang_off_its_site": 0.2, "host_atoms_that_moved_over_0.3_bonds": 0, "Lowdin_charge_e": 0.34, "moment_added_to_the_cell_muB": 0.0, "atoms": ["Ar 0.00 0.00 0.00", "Mo 0.41 -2.23 1.29", "Mo -0.43 -2.24 -1.28", "Mo -1.05 2.29 1.31", "Mo 1.07 2.30 -1.30", "Mo -1.36 0.12 -2.69", "Mo 1.38 0.13 2.69", "Mo 2.07 -2.18 -1.26", "Mo -2.09 -2.20 1.27", "Mo -3.30 0.21 -0.04", "Mo 3.31 0.22 0.05", "Mo -2.03 2.30 -1.31", "Mo 2.05 2.30 1.32", "Mo -2.34 0.18 2.57", "Mo 2.35 0.19 -2.56", "Mo 2.89 -2.08 1.30", "Mo -2.90 -2.09 -1.30"]}, "in_the_perfect_crystal": {"nearest_atoms": "14 Mo at 2.73–3.19 Å", "ang_off_its_site": 0.0, "host_atoms_that_moved_over_0.3_bonds": 0, "Lowdin_charge_e": 0.43, "moment_added_to_the_cell_muB": 0.0, "atoms": ["Ar 0.00 0.00 0.00", "Mo 0.92 0.00 2.57", "Mo -0.92 0.00 -2.57", "Mo 0.91 2.24 -1.29", "Mo -0.91 -2.24 1.29", "Mo 2.74 0.00 0.01", "Mo -2.75 0.00 -0.01", "Mo 0.91 -2.24 -1.30", "Mo -0.91 2.24 1.30", "Mo 1.84 2.25 1.30", "Mo -1.84 -2.25 -1.30", "Mo 1.84 -2.26 1.30", "Mo -1.84 2.25 -1.30", "Mo 1.83 0.00 -2.61", "Mo -1.83 0.00 2.61"]}}, "run_times": ["PBEsol relaxation of the host alone in the dipole's cell, with a search for lower electronic states, in our DFT code (609 atoms): 185 s on one H200.", "a search of a defect's sites and shapes, with the learned potential PET-MAD, 2 runs (216 to 609 atoms): 90 to 184 s each on 16 vCPUs (AMD EPYC).", "PBEsol relaxation of the defect in the dipole's cell, with a search for lower electronic states, in our DFT code, 5 runs (609 atoms): 159 to 176 s each on one H200.", "PBEsol single point of the host alone in the dipole's cell, on a finer mesh, in our DFT code (609 atoms): 98 s on one H100.", "PBEsol single point of the defect in the dipole's cell, on a finer mesh, in our DFT code (609 atoms): 117 s on one H100.", "PBEsol single point of the defect in the dipole's cell, on a finer mesh, in our DFT code (609 atoms): 94 s on one H200.", "r²SCAN single point of the defect in the dipole's cell, with a search for lower electronic states, in our DFT code (609 atoms): 334 s on one H200.", "r²SCAN single point of the host alone in the dipole's cell, with a search for lower electronic states, in our DFT code (609 atoms): 339 s on one H100.", "RPBE single point of the defect in the dipole's cell, with a search for lower electronic states, in our DFT code (609 atoms): 148 s on one H100.", "RPBE single point of the host alone in the dipole's cell, with a search for lower electronic states, in our DFT code (609 atoms): 151 s on one H200.", "PBEsol relaxation of the host alone in the perfect supercell, with a search for lower electronic states, in our DFT code (216 atoms): 730 s on 16 vCPUs (AMD EPYC).", "PBEsol relaxation of the defect in the perfect supercell, with a search for lower electronic states, in our DFT code, 2 runs (216 atoms): 1,369 to 1,548 s each on 16 vCPUs (AMD EPYC).", "PBEsol single point of the host alone in the perfect supercell, on a finer mesh, in our DFT code (216 atoms): 25 s on one H200.", "PBEsol single point of the defect in the perfect supercell, on a finer mesh, in our DFT code (216 atoms): 27 s on one H200.", "r²SCAN single point of the defect in the perfect supercell, with a search for lower electronic states, in our DFT code (216 atoms): 2,557 s on 16 vCPUs (AMD EPYC).", "r²SCAN single point of the host alone in the perfect supercell, with a search for lower electronic states, in our DFT code (216 atoms): 1,361 s on 16 vCPUs (AMD EPYC).", "RPBE single point of the defect in the perfect supercell, with a search for lower electronic states, in our DFT code (216 atoms): 1,270 s on 16 vCPUs (AMD EPYC).", "RPBE single point of the host alone in the perfect supercell, with a search for lower electronic states, in our DFT code (216 atoms): 723 s on 16 vCPUs (AMD EPYC)."]}